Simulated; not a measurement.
{"formula": "La5Sn3Se", "space_group": "P6_3/mcm", "property": "plasma frequency and Fermi velocity", "method": {"name": "r²SCAN", "program": "The DFT code and BoltzTraP2 26.3.1", "known_error": "In our tests on 28 metals, its plasma frequencies missed the measured ones by 13% in the median and were mostly too high, most of all in the magnets Fe and FeSn, at 1.7 and 2.6 times the measured."}, "notes": ["BoltzTraP2 interpolated the bands from 520 irreducible k-points. The sums over the Fermi surface are at 300 K, without spin–orbit coupling. The plasma frequency is Drude's, unscreened. All electrons are taken to have one mean free path λ, which isn't calculated. Correlations that make electrons heavier are left out.", "These are the figures of the magnetic order that is given, and can change much with that order."], "caution": "The crystal's structure or ground state is in some doubt; see the notes after the results.", "structure": {"cell": {"a": 9.644, "c": 7.205}, "sites": [["La", "4d", "1/3", "2/3", 0], ["La", "6g", 0.252, 0, 0.25], ["Sn", "6g", 0.6055, 0, 0.25], ["Se", "2b", 0, 0, 0]], "relaxed_in": "r²SCAN", "starting_structure": "a guess, made by putting other elements into another crystal's structure, and relaxing or resizing it with learned potentials"}, "values": {"plasma_frequency_eV": 1.23, "rms_fermi_velocity_1e5_m_per_s": 2.04, "resistivity_times_mean_free_path_1e-16_ohm_m2": 71.4, "lowest_plasma_frequency_eV": 1.09, "highest_plasma_frequency_eV": 1.47, "resistivity_times_mean_free_path_along_best_axis_1e-16_ohm_m2": 51.5, "resistivity_times_mean_free_path_along_worst_axis_1e-16_ohm_m2": 88.5, "spin_polarisation_of_current_percent": 84}, "ground_state": {"method": "r²SCAN", "program": "dft", "energy_above_hull_meV_per_atom": 0, "magnetic_order": "ferromagnetic"}, "notes_on_the_results": {"notes": ["The plasma frequency is 1.09 eV in the ab plane and 1.47 along c, with a root mean square of 1.23.", "The resistivity times λ is 88.5 × 10⁻¹⁶ Ω m² in the ab plane and 51.5 along c, with a harmonic mean of 71.4.", "The mean plasma frequency is 1.18 eV for the majority spin and 0.35 eV for the minority spin, which add in squares. In these sums the two spins have 0.41 and 0.04 states per eV and atom, with root-mean-square velocities of 2.06 and 1.88 × 10⁵ m/s. With one relaxation time, the current's spin polarisation is 84%, in favour of the majority spin.", "The remaining notes are on the crystal's structure and ground state.", "DFT often gives a metal weak moments that the real one lacks, so this one's may not be real."]}, "run_times": {"this_property": ["r²SCAN single point with band energies, 9 runs (18 atoms, 175 k-points, spin-polarised): from 22 s (bands at 20 k-points) to 3.5 min (bands at 320 k-points) on 16 vCPUs (AMD EPYC), summing to 19 min.", "BoltzTraP2, band interpolation and Boltzmann transport, 5 runs (18 atoms): from 3 s (19 bands, 20 irreducible k-points) to 9 s (20 bands, 520 irreducible k-points) on 4 vCPUs (AMD EPYC), summing to 25 s.", "Together these used 5.1 vCPU-hours."]}}